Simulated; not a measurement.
{"formula": "SrCaAu4", "space_group": "P6/mmm", "property": "orbital make-up of the electronic states", "method": {"name": "r²SCAN, with Löwdin's projections of the states", "program": "our DFT code", "known_error": "In our tests on 61 crystals, our DFT code and VASP agreed within 0.05 eV on a centre and 1 point on a share nine times in ten, but another choice of orbitals often changes a share by 10 to 60% of itself, and typically moves a centre by 0.1 eV, or by 0.3 for an early metal's d and 0.7 for a metal's p."}, "notes": ["Our DFT code projects the states on free atoms' orbitals, made orthogonal by Löwdin's method, and our own script averages over energy, so counts and shares are approximate.", "A shell's centre is the mean energy of the middle 80% of its filled states, over all its element's atoms, and its marks are the means around their 10% and 90% points. Its count includes its share of the bonds, so a formally empty shell has one too.", "Energies are from the Fermi level, and states are counted down to −12 eV. A shell may have gaps between its marks, so its centre is a mean and needn't be a level. Weight in a distant band can pull a mark far out, and the centre too.", "Densities of states are of both spins, and are converged to about 5%, except beside narrow peaks and in dips. Those at the Fermi level are averaged over about 0.1 eV, so beside a steep edge they take in its tail.", "The empty d shells of Sr and Ca are projected on for the shares, and not for the counts.", "The d shells of Sr and Ca are wide enough to take in part of the neighbours' states, so their weight at the Fermi level can be too high.", "These states are calculated without spin–orbit coupling, which would split Au 5d."], "caution": "Some of these results are doubtful; see the notes after them.", "values": {"filled_shells": {"Au 5d": {"electrons_per_atom": 9.8, "centre_eV": -4.46, "lower_mark_eV": -5.8, "upper_mark_eV": -3.1}}, "states_at_the_fermi_level_per_eV_per_atom": 0.29, "mean_states_per_eV_per_atom_in_ranges_from_the_fermi_level": {"−1.5 to 0 eV": 0.25, "−0.3 to 0 eV": 0.26, "0 to 0.3 eV": 0.33, "0 to 1.5 eV": 0.51}, "shares_at_the_fermi_level_percent": {"Sr 4d": 18, "Ca 3d": 13, "Au 5d": 10, "the rest": 59}, "states_at_the_fermi_level_per_eV_per_atom_of_its_element": {"Sr 4d": 0.32, "Ca 3d": 0.22, "Au 5d": 0.043}}, "structure": {"cell": {"a": 4.724, "c": 7.453}, "sites": [["Sr", "1a", 0, 0, 0], ["Ca", "1b", 0, 0, 0.5], ["Au", "4h", "1/3", "2/3", 0.2738]], "relaxed_in": "r²SCAN", "starting_structure": "a guess, made by putting other elements into another crystal's structure, and relaxing or resizing it with learned potentials"}, "ground_state": {"method": "r²SCAN", "program": "our DFT code", "energy_above_hull_meV_per_atom": 5, "magnetic_order": "none"}, "notes_on_the_results": {"notes": ["Within 1.5 eV of the Fermi level the density of states, per eV and atom and averaged over about 0.1 eV, is highest (0.67) at +0.60 eV. Within 1.5 eV of the Fermi level it is lowest (0.24) at −0.65 eV.", "The rest of the states lies in shells that aren't named, such as most elements' outer s, or in no orbital, as between the atoms. At the Fermi level it is so large that the named shells are a poor description. Most metals' empty p shells aren't projected on, so their neighbours' counts and shares take in part of that weight.", "The remaining notes are on the crystal's structure and ground state.", "Learned potentials relaxed some other structures of this formula and put them higher, and DFT didn't calculate them, so one may still be lower."]}, "run_times": {"this_property": ["Our DFT code, r²SCAN single point with density of states, 2 runs (6 atoms, 405 k-points, 2,304-point k-mesh for the density of states): 29 to 30 s each on 4 vCPUs (AMD EPYC).", "Of these, the runs added for the analysis of the shells (methods run: r²SCAN) used 1.9 vCPU-minutes.", "Of these, the runs added for the analysis of the Fermi level (methods run: r²SCAN) used 2.0 vCPU-minutes.", "A calculation may also rest on runs that weren't added for it."]}}